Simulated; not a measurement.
{"series": "Mg clusters on bare CoSi₂(111), ending in a Si–Co–Si trilayer", "what_changes": "the number of atoms", "about": "These values are gathered from the members' own records, and the series may have further members that aren't given here. A pair of members is compared in the methods that have both. The methods disagree on it if two put it in opposite orders, each by more than any stated margin, and it's otherwise too close to tell if one is within that margin. Signs are counted likewise. A percentage is null where the mean size is within the margin. Agreement between methods doesn't show that they're right.", "quantities": [{"quantity": "binding of the last atom, against a lone adatom, in eV", "methods_and_checks": ["Slab DFT in our DFT code, on the lowest flat and heaped clusters that a search with learned potentials and DFT found. Each semilocal method relaxed those, and any hybrid's or VASP's values are single points. A positive binding is a gain. One that breaks or much stretches a bond of the slab counts as reacted, and is used only where no other was found, or where most clusters react. A cluster is heaped if an atom sits on top of others, or stands over 1.2 Å above one and clearly further from the slab, so an upright one counts. Any other is called flat, and can be tilted, puckered or even three-dimensional. Either may be a saddle. This method missed our own marks against measurements. In r²SCAN+rVV10, dimers' binding on metals had a median error of 47% (0.09 eV; always guessing the measured median gives 34%), too strong in 6 of 14, with the right sign in 10 of 11 changes over 0.1 eV. Lone atoms' binding, nearly all on metals, had a median error of 26% (0.53 eV; always guessing the measured median gives 15%), too strong in 21 of 26, with the right sign in 48 of 62 changes over 0.1 eV. Whether the flat cluster of six is the lower gave the observed wetting in 50 of 59 pairs, and wrongly said 'wets' in 9 and 'does not wet' in 0, while guessing that metals alone are wetted gets 50. No nitride, silica or passivated face was among these. The search can miss a form's lowest cluster, and the slab, its mesh or a sheet's cell can be too small. A search of twice the effort from another seed, on 25 random pairs whose surface mostly stays intact, ended over 0.1 eV lower for 8 of 129 structures and as much higher for 1 (by at most 1.2 eV, or 11% of that one's binding against free atoms). It found 6 forms that the first hadn't, and missed 3. With a denser mesh (and a metal one layer thicker) or a wider sheet, the binding per atom of 12 clusters of four against free atoms moved by at most 0.09 eV (2%). Heaped less flat moved by at most 0.11 eV (10% of its mean size), but for one case whose new search missed the lowest heap, by 2.0 eV."], "members": [{"member": "2 atoms", "r²SCAN+rVV10": -0.35, "RPBE": -0.38}, {"member": "3 atoms", "r²SCAN+rVV10": -0.5, "RPBE": -0.61}, {"member": "4 atoms", "r²SCAN+rVV10": -0.75, "RPBE": -0.87}, {"member": "5 atoms", "note": "Its own record lists doubts.", "r²SCAN+rVV10": -2.09, "RPBE": -1.5}, {"member": "6 atoms", "note": "Its own record lists doubts.", "r²SCAN+rVV10": -1.2, "RPBE": -0.99}], "agreement": {"margin": 0.05, "RPBE against r²SCAN+rVV10": {"on_each_member's_sign": {"agree": 5, "disagree": 0}, "on_each_pair's_order": {"agree": 10, "disagree": 0}, "mean_difference": 0.108, "mean_absolute_difference_as_percent_of_the_mean_size": 21.7, "mean_absolute_difference_in_changes_between_members_as_percent_of_their_mean_size": 41.6}}}, {"quantity": "energy per atom over the bulk metal, in eV", "methods_and_checks": ["Slab DFT in our DFT code, on the lowest flat and heaped clusters that a search with learned potentials and DFT found. Each semilocal method relaxed those, and any hybrid's or VASP's values are single points. A positive binding is a gain. One that breaks or much stretches a bond of the slab counts as reacted, and is used only where no other was found, or where most clusters react. A cluster is heaped if an atom sits on top of others, or stands over 1.2 Å above one and clearly further from the slab, so an upright one counts. Any other is called flat, and can be tilted, puckered or even three-dimensional. Either may be a saddle. This method missed our own marks against measurements. In r²SCAN+rVV10, dimers' binding on metals had a median error of 47% (0.09 eV; always guessing the measured median gives 34%), too strong in 6 of 14, with the right sign in 10 of 11 changes over 0.1 eV. Lone atoms' binding, nearly all on metals, had a median error of 26% (0.53 eV; always guessing the measured median gives 15%), too strong in 21 of 26, with the right sign in 48 of 62 changes over 0.1 eV. Whether the flat cluster of six is the lower gave the observed wetting in 50 of 59 pairs, and wrongly said 'wets' in 9 and 'does not wet' in 0, while guessing that metals alone are wetted gets 50. No nitride, silica or passivated face was among these. The search can miss a form's lowest cluster, and the slab, its mesh or a sheet's cell can be too small. A search of twice the effort from another seed, on 25 random pairs whose surface mostly stays intact, ended over 0.1 eV lower for 8 of 129 structures and as much higher for 1 (by at most 1.2 eV, or 11% of that one's binding against free atoms). It found 6 forms that the first hadn't, and missed 3. With a denser mesh (and a metal one layer thicker) or a wider sheet, the binding per atom of 12 clusters of four against free atoms moved by at most 0.09 eV (2%). Heaped less flat moved by at most 0.11 eV (10% of its mean size), but for one case whose new search missed the lowest heap, by 2.0 eV."], "members": [{"member": "2 atoms", "r²SCAN+rVV10": -1.22, "RPBE": -0.8}, {"member": "3 atoms", "r²SCAN+rVV10": -1.11, "RPBE": -0.66}, {"member": "4 atoms", "r²SCAN+rVV10": -0.99, "RPBE": -0.52}, {"member": "5 atoms", "note": "Its own record lists doubts.", "r²SCAN+rVV10": -0.66, "RPBE": -0.32}, {"member": "6 atoms", "note": "Its own record lists doubts.", "r²SCAN+rVV10": -0.58, "RPBE": -0.26}], "agreement": {"margin": 0.04, "RPBE against r²SCAN+rVV10": {"on_each_member's_sign": {"agree": 5, "disagree": 0}, "on_each_pair's_order": {"agree": 10, "disagree": 0}, "mean_difference": 0.4, "mean_absolute_difference_as_percent_of_the_mean_size": 43.9, "mean_absolute_difference_in_changes_between_members_as_percent_of_their_mean_size": 23.7}}}, {"quantity": "heaped less flat, for the whole cluster (positive if flat is lower), in eV", "methods_and_checks": ["Slab DFT in our DFT code, on the lowest flat and heaped clusters that a search with learned potentials and DFT found. Each semilocal method relaxed those, and any hybrid's or VASP's values are single points. A positive binding is a gain. One that breaks or much stretches a bond of the slab counts as reacted, and is used only where no other was found, or where most clusters react. A cluster is heaped if an atom sits on top of others, or stands over 1.2 Å above one and clearly further from the slab, so an upright one counts. Any other is called flat, and can be tilted, puckered or even three-dimensional. Either may be a saddle. This method missed our own marks against measurements. In r²SCAN+rVV10, dimers' binding on metals had a median error of 47% (0.09 eV; always guessing the measured median gives 34%), too strong in 6 of 14, with the right sign in 10 of 11 changes over 0.1 eV. Lone atoms' binding, nearly all on metals, had a median error of 26% (0.53 eV; always guessing the measured median gives 15%), too strong in 21 of 26, with the right sign in 48 of 62 changes over 0.1 eV. Whether the flat cluster of six is the lower gave the observed wetting in 50 of 59 pairs, and wrongly said 'wets' in 9 and 'does not wet' in 0, while guessing that metals alone are wetted gets 50. No nitride, silica or passivated face was among these. The search can miss a form's lowest cluster, and the slab, its mesh or a sheet's cell can be too small. A search of twice the effort from another seed, on 25 random pairs whose surface mostly stays intact, ended over 0.1 eV lower for 8 of 129 structures and as much higher for 1 (by at most 1.2 eV, or 11% of that one's binding against free atoms). It found 6 forms that the first hadn't, and missed 3. With a denser mesh (and a metal one layer thicker) or a wider sheet, the binding per atom of 12 clusters of four against free atoms moved by at most 0.09 eV (2%). Heaped less flat moved by at most 0.11 eV (10% of its mean size), but for one case whose new search missed the lowest heap, by 2.0 eV."], "members": [{"member": "4 atoms", "r²SCAN+rVV10": 1.79, "RPBE": 0.87}, {"member": "5 atoms", "note": "Its own record lists doubts.", "r²SCAN+rVV10": 0.34, "RPBE": 0.01}, {"member": "6 atoms", "note": "Its own record lists doubts.", "r²SCAN+rVV10": 0.7, "RPBE": 0.11}], "agreement": {"margin": 0.05, "RPBE against r²SCAN+rVV10": {"on_each_member's_sign": {"agree": 2, "disagree": 0, "too_close_to_tell": 1}, "on_each_pair's_order": {"agree": 3, "disagree": 0}, "mean_difference": -0.613, "mean_absolute_difference_as_percent_of_the_mean_size": 65.0, "mean_absolute_difference_in_changes_between_members_as_percent_of_their_mean_size": 40.7}}}]}